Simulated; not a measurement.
{"material": "P-3m1 Ge₂As₂Te₅(0001) on P6₃mc CdS(0001)A", "family": "junctions of semiconductors and insulators", "design": {"substrate": "CdS", "film": "Ge2As2Te5", "fit": 1}, "method": "One abrupt interface between two stoichiometric slabs in vacuum, at 0 K, with the film strained to the substrate. Indices are on the axes of each space group's standard setting. Each crystal was relaxed beforehand in r²SCAN+rVV10 in VASP. The learned potential PET-MAD ranked its faces and endings, and with D3 chose the arrangement, and but for magnetic metals and some other magnets set the film's thinning and inner displacements and each slab's far face, which DFT holds as they are. r²SCAN+rVV10 in our DFT code (PAW, 480 eV, dipole correction) relaxed up to 6 Å on each side of the interface, and the same atoms of each slab alone, for up to three pairs of endings. The values are those of the pair with the highest work of separation less the cost of its two cuts, which is the potential's less what the bare slabs gain in DFT. Band edges are those of the unstrained bulk crystals in HSE06, plus any spin–orbit shift from r²SCAN in VASP, lined up by the atoms' potentials in each slab's middle, and followed to the interface along any field there.", "check_against_measurements": {"summary": "The valence offsets were compared with published measurements on 103 pairs, whatever face was measured, and the conduction offsets on 40, many of them derived from measured gaps. They were 0.91 and 0.93 eV off (root mean square). Half of the valence offsets were within 0.38 eV, but 19 missed by over 1 eV, and the worst by 3.9 eV. Sorted afterwards, those with a face that is said to be made neutral by a partly filled plane, or with a warning of a field, did no better than predicting no change, and those with a gap of over 6 eV were about 1.2 eV off. The work and the dipole are unchecked. About a fifth of the library was added after this comparison: most of its magnets, ordered alloys and semimetals, every crystal of over 24 atoms, and those with Pr, Nd or a noble gas.", "properties": {"valence offset": {"bar": "missed, with a mean error in a change of 0.92 eV, against a bar of 0.35 and 1.76 for predicting no change", "least_change_taken_as_resolved": "0.95 eV"}, "conduction offset": {"bar": "missed, with a mean error in a change of 0.70 eV, against a bar of 0.35 and 1.42 for predicting no change", "least_change_taken_as_resolved": "0.95 eV"}}}, "warnings": ["Spin–orbit coupling may close or invert Ge₂As₂Te₅'s gap, which these edges don't allow for, so they may be out by a few tenths of an eV.", "Nothing tests how far the two crystals would react in time, or whether this interface could be grown. Other faces, endings or oxygen contents can give very different values."], "caution": "Some of these results are doubtful; see the notes after them.", "substrate": {"formula": "CdS", "space_group": "P6_3mc", "lattice_lengths_A": [4.149, 4.149, 6.761], "face": "(0001)A", "cells_in_the_ending": 4, "outer_planes_before_relaxing": "Cd₃, S₄ at 0.8 Å", "on_the_relaxed_bare_face": "each element's outermost atom lies at a depth of 0.0 Å for Cd and 0.1 Å for S", "hse06_gap_eV": 2.19, "r2scan_rvv10_gap_without_spin_orbit_coupling_eV": 1.59, "spin_orbit_coupling_included": true, "bare_ionisation_energy_eV": 6.08, "bare_electron_affinity_eV": 3.89}, "film": {"formula": "Ge2As2Te5", "space_group": "P-3m1", "lattice_lengths_A": [4.111, 4.111, 16.885], "face": "(0001)", "cells_in_the_ending": 1, "outer_planes_before_relaxing": "Te, As at 1.5 Å", "on_the_relaxed_bare_face": "each element's outermost atom lies at a depth of 0.0 Å for Te, 1.5 Å for As and 5.1 Å for Ge", "note": "The lattice lengths are the unstrained crystal's, and the bare levels the strained film's.", "hse06_gap_eV": 0.45, "r2scan_rvv10_gap_without_spin_orbit_coupling_eV": 0.33, "spin_orbit_coupling_included": true, "bare_ionisation_energy_eV": 4.8, "bare_electron_affinity_eV": 4.35}, "fit": "4 cells of Ge₂As₂Te₅(0001) on 4 of CdS(0001)A, with [2-1-10] along [11-20], in 59.6 Å² and 128 atoms; the film is strained by +0.9% and +0.9% in the plane and −0.6% along its normal", "values": {"valence_offset_eV": 0.76, "conduction_offset_eV": -0.98, "work_of_separation_J_per_m2": 0.39, "shortest_distance_across_A": 3.15, "interface_dipole_eV": -0.52, "alignment": "straddling (type I), with the lower conduction edge in Ge₂As₂Te₅ and the higher valence edge in Ge₂As₂Te₅"}, "standard_errors": {}, "definitions": {"valence_offset_eV": "The film's valence edge less the substrate's.", "conduction_offset_eV": "The film's conduction edge less the substrate's.", "work_of_separation_J_per_m2": "The energy to part the interface into two relaxed slabs, with the film still strained.", "shortest_distance_across_A": "The shortest distance between an atom of the substrate and one of the film.", "interface_dipole_eV": "How far joining raises the film's levels against the substrate's, from where a common vacuum level puts them."}, "search": ["the learned potential PET-MAD, with D3's dispersion, relaxed 32 placings of 2 pairs of endings, and has a work of separation of 0.42 J/m² for this one", "CdS(0001)A is made neutral by a partly filled outer plane, and ends, before relaxing and in 4 cells of its face, in Cd₃, S₄ at 0.8 Å", "Ge₂As₂Te₅ ends, before relaxing and in one cell of its face, in Te, As at 1.5 Å"], "other_endings": ["in the same DFT with CdS ending in S, Cd₄ at 2.5 Å, which ranks 0.07 J/m² behind: valence offset +1.35 eV, conduction offset −0.39 eV, dipole −0.51 eV and work of separation 0.36 J/m², with a bare ionisation energy of 6.66 eV for CdS and Te–S nearest across (its joined cell's furthest atom, of S, moved 2.66 Å; less sure, for a field in a slab, a rearranged joined cell and a rearranged bare slab)"], "bonding": "shortest distance across 3.15 Å (Te–Cd, the film's atom first); contacts within 1.17 times their covalent radii and 0.7 Å of both atoms' shortest: Te–Cd 5.0 per nm² at 3.15–3.16 Å", "structure": {"cell_A": [[8.298, 0.0, 0.0], [-4.149, 7.187, 0.0], [0.0, 0.0, 69.12]], "symbols": "Cd S S S S Cd Cd Cd Cd S S S S Cd Cd Cd Cd S S S S Cd Cd Cd Cd S S S S Cd Cd Cd Cd S S S S Cd Cd Cd Cd S S S S Cd Cd Cd Cd S S S S Cd Cd Cd Te As Te Ge Te Ge Te As Te Te As Te Ge Te Ge Te As Te Te As Te Ge Te Ge Te As Te Te As Te Ge Te Ge Te As Te Te As Te Ge Te Ge Te As Te Te As Te Ge Te Ge Te As Te Te As Te Ge Te Ge Te As Te Te As Te Ge Te Ge Te As Te", "substrate_atoms": 56, "positions_from_the_learned_potential_A": [[-0.06, 2.4, 6.93], [6.32, 1.29, 8.22], [4.14, 4.8, 7.86], [1.91, 1.29, 8.23], [-0.01, 4.65, 8.23], [2.19, 5.94, 8.88], [4.1, 2.54, 8.88], [-2.22, 5.96, 8.9], [-0.03, 2.43, 9.63], [2.07, 5.99, 11.5], [4.15, 2.39, 11.49], [-2.07, 5.99, 11.5], [0.0, 2.39, 12.0], [6.22, 1.2, 12.42], [4.15, 4.79, 12.42], [2.07, 1.2, 12.42], [-0.0, 4.79, 12.42], [6.22, 1.2, 14.96], [4.15, 4.79, 14.96], [2.07, 1.2, 14.96], [-0.0, 4.79, 14.96], [2.07, 5.99, 15.8], [4.15, 2.4, 15.8], [-2.07, 5.99, 15.8], [-0.0, 2.4, 15.8], [2.07, 5.99, 18.34], [4.15, 2.4, 18.34], [-2.07, 5.99, 18.34], [-0.0, 2.4, 18.34], [6.22, 1.2, 19.18], [4.15, 4.79, 19.18], [2.07, 1.2, 19.18], [-0.0, 4.79, 19.18], [6.22, 1.2, 21.72], [4.15, 4.79, 21.72], [2.07, 1.2, 21.72], [-0.0, 4.79, 21.72], [2.07, 5.99, 22.56], [4.15, 2.4, 22.56], [-2.07, 5.99, 22.56], [-0.0, 2.4, 22.56], [2.08, 5.99, 25.06], [4.18, 2.41, 25.11], [-2.07, 5.97, 25.11], [-0.02, 2.41, 25.11], [6.23, 1.15, 25.98], [4.11, 4.81, 25.97], [2.08, 1.2, 25.85], [0.04, 4.81, 25.97], [6.24, 0.99, 28.5], [3.97, 4.91, 28.49], [2.09, 1.21, 28.42], [0.2, 4.91, 28.49], [4.29, 2.48, 28.72], [-2.07, 5.86, 28.71], [-0.11, 2.48, 28.71], [6.26, 1.19, 62.19], [-2.04, 3.59, 60.65], [0.04, 2.39, 58.83], [6.26, 1.19, 57.15], [-2.04, 3.58, 55.39], [0.04, 2.39, 53.62], [6.26, 1.19, 51.93], [-2.04, 3.59, 50.08], [0.03, 2.39, 48.56], [6.26, 1.19, 45.43], [-2.04, 3.59, 43.92], [0.04, 2.39, 42.06], [6.26, 1.19, 40.37], [-2.04, 3.58, 38.61], [0.04, 2.39, 36.84], [6.26, 1.19, 35.14], [-2.04, 3.58, 33.34], [0.04, 2.39, 31.83], [2.11, 1.19, 62.19], [2.11, 3.59, 60.65], [4.19, 2.39, 58.83], [2.11, 1.19, 57.15], [2.11, 3.58, 55.39], [4.18, 2.39, 53.62], [2.11, 1.19, 51.93], [2.11, 3.59, 50.08], [4.18, 2.39, 48.56], [2.11, 1.19, 45.43], [2.11, 3.59, 43.92], [4.19, 2.39, 42.06], [2.11, 1.19, 40.37], [2.11, 3.58, 38.61], [4.18, 2.39, 36.84], [2.11, 1.19, 35.17], [2.11, 3.64, 33.32], [4.19, 2.39, 31.84], [4.19, 4.78, 62.19], [-4.11, 7.18, 60.65], [-2.03, 5.98, 58.83], [4.18, 4.78, 57.15], [-4.11, 7.18, 55.39], [-2.04, 5.98, 53.62], [4.18, 4.78, 51.93], [-4.11, 7.18, 50.08], [-2.04, 5.98, 48.56], [4.19, 4.78, 45.43], [-4.11, 7.18, 43.92], [-2.04, 5.98, 42.06], [4.18, 4.78, 40.37], [-4.11, 7.18, 38.61], [-2.04, 5.98, 36.84], [4.18, 4.78, 35.14], [4.14, 7.15, 33.32], [-2.04, 5.98, 31.83], [0.04, 4.78, 62.19], [0.04, 7.18, 60.65], [2.11, 5.98, 58.83], [0.04, 4.78, 57.15], [0.04, 7.18, 55.39], [2.11, 5.98, 53.62], [0.04, 4.78, 51.93], [0.03, 7.18, 50.08], [2.11, 5.98, 48.56], [0.04, 4.78, 45.43], [0.04, 7.18, 43.92], [2.11, 5.98, 42.06], [0.04, 4.78, 40.37], [0.04, 7.18, 38.61], [2.11, 5.98, 36.84], [0.04, 4.78, 35.14], [0.07, 7.15, 33.32], [2.11, 5.98, 31.71]], "relaxed_positions_A": [[-0.06, 2.4, 6.93], [6.32, 1.29, 8.22], [4.14, 4.8, 7.86], [1.91, 1.29, 8.23], [-0.01, 4.65, 8.23], [2.19, 5.94, 8.88], [4.1, 2.54, 8.88], [-2.22, 5.96, 8.9], [-0.03, 2.43, 9.63], [2.07, 5.99, 11.5], [4.15, 2.39, 11.49], [-2.07, 5.99, 11.5], [0.0, 2.39, 12.0], [6.22, 1.2, 12.42], [4.15, 4.79, 12.42], [2.07, 1.2, 12.42], [0.0, 4.79, 12.42], [6.22, 1.2, 14.96], [4.15, 4.79, 14.96], [2.07, 1.2, 14.96], [0.0, 4.79, 14.96], [2.07, 5.99, 15.8], [4.15, 2.4, 15.8], [-2.07, 5.99, 15.8], [0.0, 2.4, 15.8], [2.07, 5.99, 18.34], [4.15, 2.4, 18.34], [-2.07, 5.99, 18.34], [0.0, 2.4, 18.34], [6.22, 1.2, 19.18], [4.15, 4.79, 19.18], [2.07, 1.2, 19.18], [0.0, 4.79, 19.18], [6.22, 1.2, 21.72], [4.15, 4.79, 21.72], [2.07, 1.2, 21.72], [0.0, 4.79, 21.72], [2.07, 5.99, 22.56], [4.15, 2.4, 22.56], [-2.07, 5.99, 22.56], [0.0, 2.4, 22.56], [2.09, 5.99, 25.05], [4.19, 2.41, 25.11], [-2.06, 5.96, 25.11], [-0.01, 2.4, 25.11], [6.24, 1.14, 25.98], [4.11, 4.82, 25.99], [2.09, 1.19, 25.86], [0.06, 4.81, 25.98], [6.27, 0.96, 28.5], [3.99, 4.89, 28.51], [2.12, 1.18, 28.43], [0.23, 4.88, 28.5], [4.32, 2.45, 28.68], [-2.03, 5.82, 28.68], [-0.08, 2.45, 28.68], [6.22, 1.21, 62.22], [-2.08, 3.62, 60.67], [-0.0, 2.41, 58.86], [6.22, 1.22, 57.18], [-2.08, 3.61, 55.42], [-0.01, 2.41, 53.65], [6.22, 1.21, 51.96], [-2.08, 3.61, 50.11], [-0.01, 2.41, 48.59], [6.22, 1.22, 45.46], [-2.08, 3.61, 43.95], [-0.01, 2.41, 42.09], [6.22, 1.22, 40.4], [-2.08, 3.61, 38.64], [-0.01, 2.41, 36.87], [6.26, 1.18, 35.16], [-2.13, 3.64, 33.34], [0.03, 2.39, 31.83], [2.07, 1.21, 62.22], [2.07, 3.62, 60.67], [4.15, 2.41, 58.86], [2.07, 1.22, 57.18], [2.07, 3.61, 55.42], [4.14, 2.41, 53.65], [2.07, 1.21, 51.96], [2.07, 3.61, 50.11], [4.14, 2.41, 48.59], [2.07, 1.22, 45.46], [2.07, 3.61, 43.95], [4.14, 2.41, 42.09], [2.07, 1.22, 40.4], [2.07, 3.61, 38.64], [4.14, 2.41, 36.87], [2.12, 1.18, 35.18], [2.01, 3.71, 33.32], [4.18, 2.39, 31.83], [4.14, 4.81, 62.22], [-4.16, 7.21, 60.67], [-2.08, 6.01, 58.86], [4.14, 4.81, 57.18], [-4.16, 7.2, 55.42], [-2.08, 6.01, 53.65], [4.14, 4.81, 51.96], [-4.16, 7.21, 50.11], [-2.08, 6.01, 48.59], [4.14, 4.81, 45.46], [-4.16, 7.21, 43.95], [-2.08, 6.01, 42.09], [4.14, 4.81, 40.4], [-4.16, 7.2, 38.64], [-2.08, 6.01, 36.87], [4.18, 4.78, 35.15], [4.03, 7.21, 33.32], [-2.05, 5.98, 31.83], [-0.01, 4.81, 62.22], [-0.01, 7.21, 60.67], [2.07, 6.01, 58.86], [-0.01, 4.81, 57.18], [-0.01, 7.2, 55.42], [2.07, 6.01, 53.65], [-0.01, 4.81, 51.96], [-0.01, 7.21, 50.11], [2.07, 6.01, 48.59], [-0.01, 4.81, 45.46], [-0.01, 7.21, 43.95], [2.07, 6.01, 42.09], [-0.01, 4.81, 40.4], [-0.01, 7.2, 38.64], [2.07, 6.01, 36.87], [0.04, 4.78, 35.16], [-0.02, 7.22, 33.31], [2.1, 5.99, 31.71]], "largest_force_eV_per_A": 0.017}, "notes_on_the_results": {"warnings": ["The slab of CdS carries a field, by which its levels are put 0.22 eV higher at the interface than in its middle. The values are less sure for that.", "CdS's bare levels, and so the dipole, are those of its partly filled plane, and may be far from a real surface's. So may the line-up, where the crystals hardly bond."]}, "run_times": ["structure search with the learned potential PET-MAD and D3 (128 atoms): 303 s on 16 vCPUs (AMD EPYC).", "r²SCAN+rVV10 potentials and edges of a bulk crystal in our DFT code, 2 runs (4 to 9 atoms): 5 to 10 s each on 16 vCPUs (Intel Xeon).", "HSE06 band edges of a bulk crystal in our DFT code, 2 runs (4 to 9 atoms): 16 to 23 s each on 16 vCPUs (Intel Xeon).", "r²SCAN+rVV10 relaxation of a slab in our DFT code, 5 runs (56 to 128 atoms): 24 to 395 s each on 16 vCPUs (AMD EPYC, Intel Xeon).", "r²SCAN+rVV10 single point of a slab in our DFT code, 5 runs (56 to 128 atoms): 76 to 632 s each on 16 vCPUs (AMD EPYC, Intel Xeon)."]}